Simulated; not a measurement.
{"formula": "Li8Ta2O9", "space_group": "P-1", "property": "Bader charges", "method": {"name": "r²SCAN, with Bader's analysis of the density", "program": "our DFT code", "known_error": "In our tests on over 100 crystals, our DFT code's and VASP's mean charges of an element differed by 0.01 e in the median, and by about 0.3 e at most, in perchlorates, where our DFT code's match a calculation with all the electrons."}, "notes": ["Sites are numbered by element in the order of the structure's list, and are given only where an element's atoms differ by 0.05 e or more.", "A Bader charge is not an oxidation state: in a salt it's usually smaller, and in an alloy it also counts how the atoms share the space.", "Our own script averages the atoms' charges, and gives any maximum of the density on a bond between two like atoms of a non-metal or metalloid to those atoms.", "The values leave out spin–orbit coupling.", "The remaining notes are on the crystal's structure and ground state.", "In a wide-gap oxide of Ti, V, Nb, Ta, Mo or W, the gap in r²SCAN is typically 0 to 15% below the measured edge of absorption, by our tests."], "values": {"mean_charges_e": {"Li": 0.9, "Ta": 2.96, "O": -1.45}, "charges_of_unlike_sites_e": {"O1": -1.44, "O2": -1.43, "O3": -1.48, "O4": -1.46, "O5": -1.44, "O6": -1.44, "O7": -1.45, "O8": -1.48, "O9": -1.47, "O10": -1.46, "O11": -1.45, "O12": -1.49, "O13": -1.43, "O14": -1.45, "O15": -1.48, "O16": -1.44, "O17": -1.42, "O18": -1.44}, "mean_basin_volumes_Å3": {"Li": 3.0, "Ta": 8.9, "O": 15.2}}, "structure": {"cell": {"a": 5.846, "b": 8.753, "c": 15.172, "alpha": 87.21, "beta": 79.21, "gamma": 70.63}, "sites": [["Li", "2i", 0.0259, 0.1259, 0.0415], ["Li", "2i", 0.0695, 0.6217, 0.4637], ["Li", "2i", 0.0909, 0.878, 0.7354], ["Li", "2i", 0.0976, 0.4095, 0.1404], ["Li", "2i", 0.1726, 0.6242, 0.237], ["Li", "2i", 0.1753, 0.8704, 0.5369], ["Li", "2i", 0.2061, 0.3729, 0.9603], ["Li", "2i", 0.242, 0.9095, 0.3479], ["Li", "2i", 0.287, 0.6269, 0.0493], ["Li", "2i", 0.2897, 0.3757, 0.764], ["Li", "2i", 0.3292, 0.1295, 0.4459], ["Li", "2i", 0.3716, 0.8388, 0.1587], ["Li", "2i", 0.4188, 0.379, 0.5219], ["Li", "2i", 0.4405, 0.877, 0.9794], ["Li", "2i", 0.4481, 0.1237, 0.2623], ["Li", "2i", 0.4727, 0.6602, 0.6468], ["Ta", "2i", 0.0077, 0.375, 0.3487], ["Ta", "2i", 0.1403, 0.1231, 0.8558], ["Ta", "2i", 0.2427, 0.129, 0.6391], ["Ta", "2i", 0.391, 0.6254, 0.8543], ["O", "2i", 0.0223, 0.355, 0.857], ["O", "2i", 0.0361, 0.1384, 0.5549], ["O", "2i", 0.0408, 0.874, 0.2524], ["O", "2i", 0.1021, 0.3766, 0.6591], ["O", "2i", 0.1005, 0.6351, 0.9401], ["O", "2i", 0.1304, 0.1434, 0.3433], ["O", "2i", 0.1459, 0.8889, 0.0632], ["O", "2i", 0.194, 0.6238, 0.7496], ["O", "2i", 0.205, 0.3852, 0.4359], ["O", "2i", 0.2641, 0.8733, 0.8414], ["O", "2i", 0.277, 0.6128, 0.5605], ["O", "2i", 0.3088, 0.3724, 0.247], ["O", "2i", 0.3413, 0.1117, 0.9426], ["O", "2i", 0.3591, 0.8968, 0.6425], ["O", "2i", 0.4217, 0.1255, 0.7501], ["O", "2i", 0.4231, 0.3627, 0.0569], ["O", "2i", 0.4753, 0.8556, 0.441], ["O", "2i", 0.4886, 0.6056, 0.1559]], "relaxed_in": "r²SCAN", "starting_structure": "a guess, made by putting other elements into another crystal's structure, and relaxing or resizing it with learned potentials"}, "ground_state": {"method": "r²SCAN", "program": "our DFT code", "energy_above_hull_meV_per_atom": 0, "magnetic_order": "none"}, "run_times": {"this_property": ["Our DFT code, r²SCAN single point with Bader charges (76 atoms, 72 k-points): 63 s on 16 vCPUs (AMD EPYC)."]}}